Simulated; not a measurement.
{"formula": "ScNi4Ga8", "space_group": "I4/mmm", "property": "plasma frequency and Fermi velocity", "method": {"name": "r²SCAN", "program": "The DFT code and BoltzTraP2 26.3.1", "known_error": "In our tests on 28 metals, its plasma frequencies missed the measured ones by 13% in the median and were mostly too high, most of all in the magnets Fe and FeSn, at 1.7 and 2.6 times the measured."}, "notes": ["BoltzTraP2 interpolated the bands from 120 irreducible k-points. The sums over the Fermi surface are at 300 K, without spin–orbit coupling. The plasma frequency is Drude's, unscreened. All electrons are taken to have one mean free path λ, which isn't calculated. Correlations that make electrons heavier are left out."], "values": {"plasma_frequency_eV": 4.4, "rms_fermi_velocity_1e5_m_per_s": 5.55, "resistivity_times_mean_free_path_1e-16_ohm_m2": 15.7, "lowest_plasma_frequency_eV": 4.18, "highest_plasma_frequency_eV": 4.5, "resistivity_times_mean_free_path_along_best_axis_1e-16_ohm_m2": 15.6, "resistivity_times_mean_free_path_along_worst_axis_1e-16_ohm_m2": 15.9}, "structure": {"cell": {"a": 8.378, "c": 5.116}, "sites": [["Sc", "2a", 0, 0, 0], ["Ni", "8f", 0.25, 0.25, 0.25], ["Ga", "8i", 0.338, 0, 0], ["Ga", "8j", 0.2787, 0.5, 0]], "relaxed_in": "r²SCAN", "starting_structure": "a guess, made by putting other elements into a known structure and scaling its cell"}, "ground_state": {"method": "r²SCAN", "program": "dft", "energy_above_hull_meV_per_atom": 61, "magnetic_order": "none"}, "notes_on_the_results": {"notes": ["The plasma frequency is 4.50 eV in the ab plane and 4.18 along c, with a root mean square of 4.40. On their own k-mesh, these sums have 0.33 states per eV and atom at the Fermi level.", "The resistivity times λ is 15.6 × 10⁻¹⁶ Ω m² in the ab plane and 15.9 along c, with a harmonic mean of 15.7."]}, "run_times": {"this_property": ["r²SCAN single point with band energies (13 atoms, 256 k-points, bands at 51 k-points): 30 s on 4 vCPUs (Intel Xeon).", "r²SCAN single point with band energies, 2 runs (13 atoms, 256 k-points): 8 s (bands at 120 k-points) and 37 s (bands at 320 k-points) on 16 vCPUs.", "BoltzTraP2, band interpolation and Boltzmann transport, 2 runs (13 atoms, 6 bands): 5 s (51 irreducible k-points) and 5 s (120 irreducible k-points) on 4 vCPUs (AMD EPYC).", "Together these used 15 vCPU-minutes."]}}